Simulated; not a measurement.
{"material": "amorphous Ge₃₈Sb₁₄Te₃₂.₂S₁₅.₈", "family": "chalcogenide glasses", "design": {"Ge": 38, "As": 0, "Sb": 14, "Si": 0, "Ga": 0, "chalcogens": {"Te": 67, "S": 33}}, "nominal_atomic_percent": {"Ge": 38, "Sb": 14, "Te": 32.16, "S": 15.84}, "method": "One small cell of this glass, which a learned potential quenched from the melt. r²SCAN-D3 in the DFT code relaxed the atoms without spin, in a cell whose volume the potential had set, and HSE06 was run on the result. A gap lies between a cell's highest filled and lowest empty levels at Γ. The gap without tail states leaves about four orbitals per hundred atoms out of each band. The formation energy is from the elements' crystals, with no correction. The quench is many orders of magnitude faster than any real melt's, and the glass has no hydrogen or pores, so a deposited film may be denser or lighter. This composition may crystallise or unmix when it is really melted. In tests r²SCAN-D3 lowered the potential's resting cells by 20 to 75 meV/atom, so the potential's structures are approximate.", "check_against_measurements": "None of these values has been checked against measurements.", "atoms_in_the_cell": {"Ge": 31, "S": 13, "Sb": 12, "Te": 26}, "shows_crystalline_order": false, "formation_energy_ev_per_atom": -0.005, "r2scan_gap_ev": 0.455, "r2scan_gap_without_tail_states_ev": 1.068, "hse06_gap_ev": 0.637, "hse06_gap_without_tail_states_ev": 1.351, "relaxation": {"converged": true, "steps": 9, "energy_change_ev": -2.023, "largest_force_left_ev_per_angstrom": 0.051}, "structure_from_the_learned_potential": {"cubic_cell_side_angstrom": 13.454, "positions_angstrom": {"Ge": [[13.399, 13.052, 4.048], [3.795, 7.891, 9.882], [11.696, 5.01, 5.331], [1.934, 11.037, 1.274], [2.605, 11.504, 9.904], [11.027, 13.314, 4.738], [9.499, 7.315, 9.817], [7.587, 1.237, 6.3], [9.882, 1.246, 10.77], [1.964, 5.631, 3.115], [5.472, 5.803, 1.458], [0.031, 2.622, 6.737], [2.612, 5.013, 12.877], [7.934, 13.443, 2.877], [4.516, 3.605, 4.975], [13.235, 6.042, 1.985], [0.35, 6.873, 7.697], [5.849, 9.724, 0.944], [0.302, 10.823, 3.058], [8.946, 10.354, 8.019], [3.416, 0.253, 12.757], [8.705, 9.789, 12.436], [2.8, 8.804, 4.907], [11.515, 8.576, 10.69], [11.19, 8.455, 1.14], [8.178, 1.102, 0.303], [4.239, 11.357, 2.001], [9.117, 5.62, 11.774], [6.489, 3.215, 11.073], [4.679, 8.576, 12.217], [6.163, 7.617, 5.355]], "S": [[7.487, 11.166, 0.238], [6.652, 1.369, 4.18], [4.698, 6.154, 12.655], [10.356, 1.259, 13.05], [10.036, 0.898, 3.061], [0.998, 10.6, 11.185], [9.191, 7.904, 0.199], [6.258, 5.23, 4.619], [9.621, 4.121, 4.705], [8.344, 7.348, 6.193], [0.492, 9.296, 4.658], [10.066, 11.942, 9.404], [13.07, 3.38, 4.56]], "Sb": [[2.007, 9.074, 12.96], [10.938, 11.038, 11.658], [11.726, 3.91, 1.478], [7.901, 4.974, 6.538], [12.974, 7.313, 12.896], [9.474, 5.472, 2.56], [7.481, 11.147, 4.551], [0.841, 13.048, 13.35], [3.269, 4.36, 8.578], [11.511, 7.29, 3.642], [12.381, 12.607, 8.092], [2.41, 0.693, 9.124]], "Te": [[0.658, 1.262, 2.15], [13.245, 0.974, 10.104], [1.407, 0.111, 6.206], [3.452, 2.67, 11.523], [10.264, 10.806, 5.234], [4.048, 11.263, 4.581], [11.492, 10.996, 1.551], [10.92, 1.337, 6.942], [7.431, 3.781, 0.174], [2.615, 5.535, 5.784], [3.528, 3.846, 1.922], [4.79, 0.416, 1.508], [6.899, 12.159, 7.248], [4.685, 11.683, 11.49], [7.424, 8.988, 10.293], [7.216, 8.471, 2.924], [7.209, 0.587, 11.2], [12.369, 9.081, 8.253], [5.24, 2.355, 7.369], [5.426, 6.126, 8.811], [3.317, 9.757, 8.094], [3.272, 7.794, 2.339], [8.918, 3.699, 9.757], [11.653, 4.7, 12.184], [11.825, 5.055, 7.984], [1.534, 6.465, 10.173]]}}, "structure_relaxed_by_dft": {"cubic_cell_side_angstrom": 13.454, "positions_angstrom": {"Ge": [[0.032, 13.066, 4.016], [3.705, 7.975, 9.886], [11.814, 5.111, 5.516], [1.925, 11.06, 1.235], [2.659, 11.604, 9.949], [11.137, 13.448, 4.693], [9.273, 7.232, 9.768], [7.729, 1.437, 6.512], [9.998, 1.091, 10.659], [2.053, 5.462, 3.13], [5.416, 6.305, 1.379], [0.121, 2.617, 6.751], [2.613, 4.873, 12.978], [7.91, 0.18, 2.739], [4.549, 3.456, 5.016], [13.39, 5.819, 1.86], [0.399, 7.037, 7.587], [5.983, 9.513, 1.214], [0.252, 10.805, 3.001], [9.056, 10.429, 7.785], [3.294, 0.322, 12.969], [8.633, 9.935, 12.475], [2.924, 8.808, 4.99], [11.298, 8.501, 10.72], [10.97, 8.2, 1.121], [8.074, 1.277, 13.395], [4.283, 11.304, 2.0], [9.022, 5.272, 11.477], [6.527, 2.846, 10.328], [4.361, 8.672, 12.242], [6.084, 7.603, 5.536]], "S": [[7.398, 11.178, 0.391], [6.83, 1.434, 4.37], [4.512, 6.27, 12.597], [10.3, 1.408, 12.923], [10.156, 0.794, 2.902], [0.902, 10.731, 11.075], [8.93, 7.99, 0.179], [6.234, 5.301, 4.611], [9.713, 4.129, 4.959], [8.261, 7.344, 6.472], [0.628, 9.359, 4.662], [10.23, 11.829, 9.275], [12.873, 3.318, 4.592]], "Sb": [[1.721, 9.173, 12.869], [10.977, 11.01, 11.716], [11.71, 3.707, 1.586], [7.852, 4.953, 6.494], [12.696, 7.254, 12.76], [9.606, 5.388, 2.724], [7.3, 11.433, 4.65], [0.738, 13.078, 13.407], [3.236, 4.37, 8.679], [11.73, 7.206, 3.568], [12.432, 12.409, 8.0], [2.361, 0.748, 9.177]], "Te": [[0.824, 1.293, 2.225], [13.157, 0.842, 10.079], [1.517, 0.167, 6.084], [3.556, 2.515, 11.43], [10.327, 11.014, 5.277], [4.181, 11.276, 4.606], [11.33, 10.783, 1.534], [11.056, 1.293, 6.994], [7.313, 3.961, 13.082], [2.523, 5.031, 5.913], [3.893, 3.933, 1.815], [4.683, 0.436, 1.706], [7.011, 12.328, 7.457], [4.548, 11.856, 11.692], [7.401, 9.075, 10.351], [7.486, 8.858, 3.443], [7.377, 0.253, 10.852], [12.305, 9.079, 8.374], [5.247, 2.352, 7.513], [5.357, 6.182, 8.876], [3.449, 9.875, 8.142], [3.184, 7.798, 2.356], [9.086, 3.519, 9.48], [11.525, 4.625, 12.287], [12.026, 5.092, 8.159], [1.515, 6.445, 10.018]]}}, "run_times": ["a learned potential's quench at 0.5 K/ps in LAMMPS, 4 melts to a run, 4 runs (399 to 401 atoms): 6,459 to 6,501 s each on 4 vCPUs (AMD EPYC).", "a learned potential's quench of 6 small cells in LAMMPS (82 atoms): 160 s on 4 vCPUs (AMD EPYC).", "r²SCAN-D3 relaxation, 6 runs (76 to 82 atoms): 86 to 414 s each on 16 vCPUs (AMD EPYC, Intel Xeon).", "r²SCAN-D3 single point, 6 runs (76 to 82 atoms): 9 to 20 s each on 16 vCPUs (AMD EPYC, Intel Xeon).", "HSE06 single point, 6 runs (76 to 82 atoms): 24 to 40 s each on 16 vCPUs (AMD EPYC, Intel Xeon)."]}